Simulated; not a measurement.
{"material": "amorphous Mg₅₃Si₄₇ oxide", "family": "silicate, aluminate and oxynitride glasses", "design": {"Al": 0, "Mg": 53, "Sr": 0, "La": 0, "Y": 0, "Sc": 0, "Ta": 0, "Ti": 0, "nitrogen": 0}, "nominal_atomic_percent": {"Mg": 21.46, "Si": 19.03, "O": 59.51}, "method": "One small cell of this glass, which a learned potential quenched from the melt. r²SCAN in the DFT code relaxed the atoms without spin, in a cell whose volume the potential had set, and HSE06 was run on the result. A gap lies between a cell's highest filled and lowest empty levels at Γ, so tail and defect states count. The formation energy is from the elements' crystals and O₂ and N₂ molecules, with no correction. The quench is many orders of magnitude faster than any real melt's, and the glass has no hydrogen or pores, so a deposited film may be denser or lighter. This composition may crystallise or unmix when it is really melted.", "check_against_measurements": "None of these values has been checked against measurements.", "atoms_in_the_cell": {"Mg": 17, "O": 47, "Si": 15}, "shows_crystalline_order": false, "formation_energy_ev_per_atom": -2.928, "r2scan_gap_ev": 4.417, "hse06_gap_ev": 5.513, "relaxation": {"converged": true, "steps": 6, "energy_change_ev": -0.067, "largest_force_left_ev_per_angstrom": 0.011}, "structure_from_the_learned_potential": {"cubic_cell_side_angstrom": 9.973, "positions_angstrom": {"Mg": [[5.206, 7.401, 0.415], [8.938, 8.581, 3.636], [6.852, 0.739, 0.819], [2.025, 7.593, 8.689], [4.285, 8.513, 3.296], [4.553, 8.834, 7.284], [4.011, 4.607, 5.986], [5.083, 3.674, 0.929], [7.28, 9.383, 5.824], [0.485, 4.084, 5.324], [2.976, 1.555, 4.382], [7.997, 3.5, 2.324], [6.328, 5.525, 8.562], [1.909, 2.193, 0.945], [3.139, 2.121, 8.352], [9.923, 4.721, 8.99], [1.497, 7.804, 2.216]], "O": [[5.456, 8.158, 5.532], [3.236, 3.462, 0.202], [6.413, 1.154, 5.311], [2.378, 4.612, 4.773], [0.847, 2.18, 5.486], [3.102, 8.815, 1.684], [5.38, 9.543, 0.723], [4.669, 5.458, 9.681], [2.573, 7.726, 4.034], [4.128, 4.596, 2.72], [2.712, 7.891, 6.803], [2.318, 2.712, 2.84], [8.317, 9.284, 0.023], [9.011, 7.607, 7.93], [9.124, 9.924, 5.324], [9.374, 4.31, 3.619], [6.908, 1.748, 2.604], [6.883, 7.138, 9.44], [6.248, 2.784, 7.274], [6.817, 9.129, 7.73], [9.744, 5.302, 6.791], [5.531, 5.871, 6.859], [5.824, 5.645, 4.441], [9.384, 4.547, 1.073], [7.808, 7.006, 5.685], [0.832, 8.237, 0.122], [4.612, 0.499, 3.59], [6.48, 4.646, 2.015], [7.846, 4.333, 8.651], [7.072, 9.298, 3.655], [8.445, 1.781, 8.385], [3.458, 4.001, 7.729], [0.018, 9.443, 2.268], [3.809, 8.38, 9.153], [5.202, 7.025, 2.327], [4.35, 0.899, 7.177], [0.379, 7.577, 5.574], [1.912, 5.684, 9.134], [0.262, 0.973, 0.198], [1.63, 5.284, 2.323], [0.588, 0.529, 7.531], [9.641, 6.868, 2.71], [1.794, 9.836, 5.267], [6.403, 2.48, 9.919], [3.054, 0.903, 9.922], [0.942, 2.906, 8.752], [4.343, 2.757, 5.351]], "Si": [[7.729, 8.3, 8.749], [6.228, 0.716, 3.684], [3.78, 9.527, 0.404], [0.053, 1.585, 8.644], [1.94, 8.165, 5.429], [3.241, 4.762, 9.156], [5.472, 5.552, 2.86], [7.234, 2.859, 8.567], [0.46, 0.685, 5.867], [9.256, 6.796, 6.516], [9.869, 9.394, 0.682], [9.925, 5.304, 2.42], [2.59, 4.286, 3.201], [6.146, 6.709, 5.643], [5.302, 1.885, 6.299]]}}, "structure_relaxed_by_dft": {"cubic_cell_side_angstrom": 9.973, "positions_angstrom": {"Mg": [[5.232, 7.383, 0.442], [8.92, 8.6, 3.605], [6.833, 0.735, 0.791], [2.051, 7.577, 8.693], [4.282, 8.508, 3.318], [4.55, 8.832, 7.294], [4.023, 4.6, 5.978], [5.099, 3.683, 0.947], [7.264, 9.357, 5.799], [0.495, 4.1, 5.334], [2.97, 1.583, 4.366], [8.006, 3.507, 2.397], [6.33, 5.532, 8.572], [1.919, 2.182, 0.941], [3.212, 2.106, 8.368], [9.928, 4.715, 9.032], [1.493, 7.785, 2.233]], "O": [[5.431, 8.16, 5.51], [3.247, 3.441, 0.198], [6.425, 1.148, 5.302], [2.394, 4.612, 4.768], [0.844, 2.19, 5.44], [3.088, 8.809, 1.701], [5.373, 9.525, 0.766], [4.677, 5.44, 9.688], [2.573, 7.704, 4.05], [4.126, 4.588, 2.702], [2.69, 7.911, 6.816], [2.299, 2.73, 2.831], [8.325, 9.289, 0.004], [9.013, 7.613, 7.916], [9.108, 9.924, 5.318], [9.393, 4.351, 3.642], [6.907, 1.741, 2.588], [6.898, 7.141, 9.446], [6.234, 2.809, 7.269], [6.803, 9.12, 7.712], [9.748, 5.31, 6.798], [5.506, 5.904, 6.891], [5.778, 5.623, 4.479], [9.397, 4.536, 1.1], [7.784, 7.019, 5.695], [0.86, 8.249, 0.107], [4.607, 0.504, 3.585], [6.492, 4.653, 2.045], [7.843, 4.33, 8.668], [7.059, 9.294, 3.642], [8.43, 1.772, 8.391], [3.477, 3.99, 7.729], [0.02, 9.458, 2.248], [3.833, 8.356, 9.176], [5.205, 7.022, 2.355], [4.377, 0.891, 7.159], [0.366, 7.563, 5.545], [1.931, 5.667, 9.146], [0.276, 0.971, 0.179], [1.633, 5.325, 2.334], [0.582, 0.557, 7.506], [9.639, 6.89, 2.686], [1.778, 9.833, 5.246], [6.376, 2.463, 9.894], [3.06, 0.878, 9.91], [0.916, 2.927, 8.752], [4.354, 2.757, 5.336]], "Si": [[7.734, 8.303, 8.733], [6.224, 0.711, 3.674], [3.781, 9.501, 0.42], [0.049, 1.595, 8.631], [1.918, 8.162, 5.43], [3.253, 4.738, 9.158], [5.463, 5.548, 2.886], [7.228, 2.857, 8.56], [0.454, 0.695, 5.84], [9.247, 6.797, 6.502], [9.882, 9.391, 0.661], [9.93, 5.323, 2.429], [2.583, 4.302, 3.192], [6.124, 6.712, 5.656], [5.318, 1.887, 6.28]]}}, "run_times": ["a learned potential's quench at 7 K/ps in LAMMPS, 4 melts to a run, 4 runs (398 to 400 atoms): 3,096 to 3,736 s each on 4 vCPUs (AMD EPYC).", "a learned potential's quench of 6 small cells in LAMMPS (79 atoms): 187 s on 4 vCPUs (AMD EPYC).", "r²SCAN relaxation, 6 runs (79 atoms): 17 to 35 s each on 16 vCPUs (Intel Xeon).", "r²SCAN single point, 6 runs (79 atoms): 7 to 10 s each on 16 vCPUs (Intel Xeon).", "HSE06 single point, 6 runs (79 atoms): 15 to 33 s each on 16 vCPUs (Intel Xeon)."]}